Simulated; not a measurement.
{"subject": "Diffusion of Al in place of Si, with one Si vacancy, along the Σ11 (113)[1-10] symmetric tilt boundary of CoSi2 (fluorite)", "series": ["Vacancies, alone or with a guest, diffusing along the Σ11 (113)[1-10] symmetric tilt boundary of CoSi2 (fluorite), in which the moving element changes", "Diffusion of Al in place of Si, with one Si vacancy, along grain boundaries of CoSi2 (fluorite), in which the boundary changes"], "method": "Plane-wave PAW r²SCAN, at a cutoff of 510 eV, with no spin–orbit coupling, zero-point energy, tunnelling or entropy. The periodic cell has 180 sites and one defect, 8.4 Å from its images. Its size is fixed, as are the atoms at its second boundary, 12.1 Å away. The perfect crystal's cell has 96 sites, and meshes that are about as dense. A learned potential proposed the defect's forms and the hops between them, some of several atoms at once, within about 4.5 Å of the boundary. An optimiser of ours then relaxed on r²SCAN's forces the forms that might be lowest, and the forms and saddles of the lowest routes, aiming at 0.03 eV/Å, on 4 k-points and with a Gaussian smearing of 0.25 eV. Those runs had no spin. It passed by those of the host's hops that the potential, corrected by the case's DFT results, put about 0.3 eV or more under their route's top. For some lesser hop it found only a path that stays under the route's top, and no saddle. Hops in which atoms pass from site to site in a ring round the cell, or that take an antisite about half its width from the rest of the defect, were left out. Each relaxed hop was traced from end to end, in steps that move no atom by more than about 1 Å, so a short one may have no points but its ends and its top. No frequencies were calculated. Each energy is a single point on 25 k-points, with a search for lower electronic states, extrapolated from a smearing of 0.15 eV. There the program solves a few k-points and interpolates to the rest, and the search's trials take a coarser mesh. The other methods are such single points on r²SCAN's deciding structures, on 25 k-points, scaled to their own volume of CoSi2: PBEsol (390 eV, lengths × 0.9993) and RPBE (390 eV, lengths × 1.0144). Lengths, charges and moments are r²SCAN's. A route is a chain of hops that carries Al on without end, at least partly along the named direction, and its migration barrier is its highest point over that defect's lowest form. A guest and its vacancy or extra atom travel together, within about half the cell's width, so routes on which they part are left out. The perfect crystal's search was also given the hops of a route that a separate search of ours had found. Of the host's atoms only Si was sent from site to site, so forms and routes with antisites weren't sought, though any that turned up count. They could raise or lower the barrier. Each migration barrier counts from the lowest state in its own cell, so where the boundary binds the mover it can have a higher one than the crystal and still carry more.", "known_errors": "In random cases without a gap, a second search, twice as hard and on another potential, changed the easiest direction's value by 0.03 eV on average (2% of the mean value), and by over 0.1 eV in 4 of 32, and the other direction's by 0.02 eV on average (1% of the mean value), and by over 0.1 eV in 3 of 32. In tests, mostly of metals' grain boundaries, a new search in a cell of about twice the area changed the easiest direction's value by 0.15 eV on average (8% of the mean value), and by over 0.1 eV in 7 of 12, and the other direction's by 0.13 eV on average (6% of the mean value), and by over 0.1 eV in 3 of 11. One ordered boundary or interface at 0 K isn't a real one, which is more disordered and has many routes. ", "lab_check": "Too few measurements could be compared to pass or fail our migration barriers in conducting compounds. The mean error of r²SCAN was 1.56 eV for 3 loosely measured activation energies of guests in films of TiN (205% of their size, with all of ours too high). Such measurements disagree widely, and a film may have open gaps between its grains.", "clean_boundary": {"method": "r²SCAN", "crystal": "fluorite", "sigma": 11, "disorientation_deg": 50.48, "energy_J_m2": 1.024, "excess_volume_A": 0.06, "roomiest_hole_radius_A": 2.29, "roomiest_hole_radius_in_the_bulk_A": 2.3, "repeat_in_coincidence_cells": 2, "found_by": "A search of 2,272 trials on interatomic potentials, ranked by the learned PET-MAD, varied the grains' slide, the boundary's number of atoms and its repeat, at the crystal's composition. r²SCAN relaxed the lowest candidates, and this is the lowest of those that ended soundly, or the simplest that ties with it."}, "doubts": ["At the boundary a lone Si vacancy's lowest form has antisites in r²SCAN. Those weren't sought systematically beside the guest, so the pair may be only metastable, and its values don't compare with that vacancy's.", "Some of these results are doubtful; see the notes after them."], "in_the_perfect_crystal": [{"defect": "Al in place of Si, with one Si vacancy", "searched": {"PET-MAD": {"starts": 109, "forms": 20, "paths": 55}, "r²SCAN": {"forms": 8, "paths": 6, "further_tops_looked_at": 2}}, "forms": [{"form": "A", "Al": {"neighbours_A": {"Co": [2.38, 2.38, 2.39, 2.45], "Si": [2.61, 2.61, 2.62, 2.69, 2.7, 2.7]}, "next_atom_beyond_those_A": 3.68, "Voronoi_volume_A3": 14.1, "from_the_nearest_Si_site_A": 0.1, "Bader_charge_e": 2.21}, "emptiest_Si_site_before_it_was_emptied": {"neighbours_A": {"Co": [2.3, 2.3, 2.3, 2.3], "Si": [2.66, 2.66, 2.66, 2.66, 2.66, 2.66]}, "next_atom_beyond_those_A": 3.76, "Voronoi_volume_A3": 13.5}, "nearest_atom_to_that_site_now_A": 2.05, "Al_to_that_A": 4.5, "over_the_lowest_form_eV": {"r²SCAN": 0.0}}, {"form": "B", "Al": {"neighbours_A": {"Co": [2.36, 2.36, 2.36, 2.37], "Si": [2.65, 2.65, 2.65, 2.65, 2.66]}, "next_atom_beyond_those_A": 3.71, "Voronoi_volume_A3": 14.7, "from_the_nearest_Si_site_A": 0.0, "Bader_charge_e": 2.09}, "emptiest_Si_site_before_it_was_emptied": {"neighbours_A": {"Co": [2.3, 2.3, 2.3, 2.3], "Si": [2.66, 2.66, 2.66, 2.66, 2.66, 2.66]}, "next_atom_beyond_those_A": 3.76, "Voronoi_volume_A3": 13.5}, "nearest_atom_to_that_site_now_A": 2.15, "Al_to_that_A": 2.66, "over_the_lowest_form_eV": {"r²SCAN": 0.29}}, {"form": "C", "Al": {"neighbours_A": {"Co": [2.37, 2.37, 2.37], "Si": [2.6, 2.61, 2.64, 2.7, 2.71, 2.72]}, "next_atom_beyond_those_A": 3.65, "Voronoi_volume_A3": 15.3, "from_the_nearest_Si_site_A": 0.1, "Bader_charge_e": 2.09}, "emptiest_Si_site_before_it_was_emptied": {"neighbours_A": {"Co": [2.3, 2.3, 2.3, 2.3], "Si": [2.66, 2.66, 2.66, 2.66, 2.66, 2.66]}, "next_atom_beyond_those_A": 3.76, "Voronoi_volume_A3": 13.5}, "nearest_atom_to_that_site_now_A": 2.11, "Al_to_that_A": 4.5, "host_atoms_well_off_their_sites": 1, "over_the_lowest_form_eV": {"r²SCAN": 0.63}}], "main_hops": [{"hop": 1, "between_forms": ["B", "B"], "atoms_that_move_A": [["Al", 2.66]], "Al_at_the_top": {"neighbours_A": {"Co": [2.18, 2.18]}, "next_atom_beyond_those_A": 2.99, "Voronoi_volume_A3": 16.8, "Bader_charge_e": 1.84}, "top_over_its_two_ends_eV": {"r²SCAN": [1.14, 1.14]}, "top_over_the_lowest_form_eV": {"r²SCAN": 1.43}}, {"hop": 2, "between_forms": ["B", "one that isn't listed"], "atoms_that_move_A": [["Co", 2.51]], "Co_at_the_top": {"neighbours_A": {"Si": [2.15, 2.16, 2.2]}, "next_atom_beyond_those_A": 2.69, "Voronoi_volume_A3": 14.3, "Bader_charge_e": -0.57, "moment_muB": 1.14}, "top_over_the_lowest_form_eV": {"r²SCAN": 1.73}}, {"hop": 3, "between_forms": ["A", "C"], "atoms_that_move_A": [["Co", 2.51]], "Co_at_the_top": {"neighbours_A": {"Si": [2.16, 2.16, 2.19]}, "next_atom_beyond_those_A": 2.72, "Voronoi_volume_A3": 14.9, "Bader_charge_e": -0.42, "moment_muB": 1.16}, "top_over_its_two_ends_eV": {"r²SCAN": [1.78, 1.15]}, "top_over_the_lowest_form_eV": {"r²SCAN": 1.78}}], "lowest_route_in_any_direction": {"hops_in_a_repeat": 26, "repeat_A": 3.76, "highest_hop": 3, "migration_barrier_eV": {"r²SCAN": 1.78, "PBEsol": 1.73, "RPBE": 1.63}}}], "at_the_boundary": [{"defect": "Al in place of Si, with one Si vacancy", "searched": {"PET-MAD": {"starts": 700, "forms": 303, "paths": 567}, "r²SCAN": {"forms": 53, "paths": 35, "further_tops_looked_at": 16}}, "forms": [{"form": "A", "Al": {"height_A": 0.11, "neighbours_A": {"Co": [2.44, 2.62, 2.63, 2.73, 2.88, 2.89], "Si": [2.53, 2.54, 2.81, 2.81, 2.83, 2.89]}, "next_atom_beyond_those_A": 3.34, "Voronoi_volume_A3": 14.9, "from_the_nearest_Si_site_A": 1.04}, "emptiest_Si_site_before_it_was_emptied": {"height_A": 1.13, "neighbours_A": {"Co": [2.2, 2.22, 2.46, 2.47], "Si": [2.27, 2.46, 2.52, 2.63, 2.68, 2.71]}, "next_atom_beyond_those_A": 3.42, "Voronoi_volume_A3": 12.1}, "nearest_atom_to_that_site_now_A": 1.24, "Al_to_that_A": 1.24, "over_the_lowest_form_eV": {"r²SCAN": 0.0}}, {"form": "B", "Al": {"height_A": 0.27, "neighbours_A": {"Co": [2.46, 2.62, 2.64, 2.85, 2.87], "Si": [2.59, 2.61, 2.69, 2.77, 3.04, 3.04, 3.2]}, "next_atom_beyond_those_A": 3.72, "Voronoi_volume_A3": 16.0, "from_the_nearest_Si_site_A": 0.85}, "emptiest_Si_site_before_it_was_emptied": {"height_A": 1.1, "neighbours_A": {"Co": [2.2, 2.21, 2.42], "Si": [2.24, 2.5, 2.52, 2.57, 2.84, 2.85]}, "next_atom_beyond_those_A": 3.49, "Voronoi_volume_A3": 13.2}, "nearest_atom_to_that_site_now_A": 1.39, "Al_to_that_A": 1.39, "over_the_lowest_form_eV": {"r²SCAN": 0.24}}, {"form": "C", "Al": {"height_A": 0.01, "neighbours_A": {"Co": [2.35, 2.36, 2.43, 2.47], "Si": [2.57, 2.65, 2.67, 2.71, 2.76]}, "next_atom_beyond_those_A": 3.53, "Voronoi_volume_A3": 15.1, "from_the_nearest_Si_site_A": 0.13}, "emptiest_Si_site_before_it_was_emptied": {"height_A": 1.13, "neighbours_A": {"Co": [2.2, 2.22, 2.46, 2.47], "Si": [2.27, 2.46, 2.52, 2.63, 2.68, 2.71]}, "next_atom_beyond_those_A": 3.42, "Voronoi_volume_A3": 12.1}, "nearest_atom_to_that_site_now_A": 1.94, "Al_to_that_A": 2.76, "over_the_lowest_form_eV": {"r²SCAN": 0.63}}, {"form": "D", "Al": {"height_A": 1.16, "neighbours_A": {"Co": [2.26, 2.3, 2.57], "Si": [2.33, 2.49, 2.56, 2.59, 2.71, 2.77]}, "next_atom_beyond_those_A": 3.46, "Voronoi_volume_A3": 13.8, "from_the_nearest_Si_site_A": 0.06}, "emptiest_Si_site_before_it_was_emptied": {"height_A": 1.13, "neighbours_A": {"Co": [2.2, 2.22, 2.46, 2.47], "Si": [2.27, 2.46, 2.52, 2.63, 2.68, 2.71]}, "next_atom_beyond_those_A": 3.42, "Voronoi_volume_A3": 12.1}, "nearest_atom_to_that_site_now_A": 1.94, "Al_to_that_A": 3.71, "over_the_lowest_form_eV": {"r²SCAN": 0.9}}, {"form": "E", "Al": {"height_A": 1.2, "neighbours_A": {"Co": [2.29, 2.3, 2.46, 2.5], "Si": [2.37, 2.5, 2.53, 2.56, 2.74, 2.75]}, "next_atom_beyond_those_A": 3.31, "Voronoi_volume_A3": 12.7, "from_the_nearest_Si_site_A": 0.09}, "emptiest_Si_site_before_it_was_emptied": {"height_A": 1.13, "neighbours_A": {"Co": [2.21, 2.22, 2.53], "Si": [2.24, 2.51, 2.53, 2.62, 2.77, 2.78]}, "next_atom_beyond_those_A": 3.57, "Voronoi_volume_A3": 13.5}, "nearest_atom_to_that_site_now_A": 1.8, "Al_to_that_A": 3.71, "over_the_lowest_form_eV": {"r²SCAN": 1.27}}, {"form": "F", "Al": {"height_A": 1.15, "neighbours_A": {"Co": [2.26, 2.33, 2.44, 2.5], "Si": [2.35, 2.51, 2.51, 2.6, 2.71]}, "next_atom_beyond_those_A": 3.4, "Voronoi_volume_A3": 13.4, "from_the_nearest_Si_site_A": 0.07, "moment_muB": -0.0}, "emptiest_Si_site_before_it_was_emptied": {"height_A": 0.04, "neighbours_A": {"Co": [2.27, 2.31, 2.35, 2.37], "Si": [2.57, 2.68, 2.72, 2.77, 2.8, 2.85]}, "next_atom_beyond_those_A": 3.5, "Voronoi_volume_A3": 14.7}, "nearest_atom_to_that_site_now_A": 2.36, "Al_to_that_A": 2.64, "over_the_lowest_form_eV": {"r²SCAN": 2.04}}], "main_hops": [{"hop": 1, "between_forms": ["one that isn't listed", "A"], "atoms_that_move_A": [["Si", 2.48], ["Si", 2.35], ["Al", 1.3]], "Al_at_the_top": {"height_A": 1.1, "neighbours_A": {"Co": [2.29, 2.33, 2.41, 2.45], "Si": [2.42, 2.5, 2.53, 2.63, 2.69, 2.7]}, "next_atom_beyond_those_A": 3.37, "Voronoi_volume_A3": 12.7}, "top_over_the_lowest_form_eV": {"r²SCAN": 2.28}}, {"hop": 2, "between_forms": ["A", "E"], "atoms_that_move_A": [["Si", 2.45], ["Si", 2.37], ["Si", 1.81], ["Al", 1.31]], "Al_at_the_top": {"height_A": 1.05, "neighbours_A": {"Co": [2.3, 2.32, 2.43, 2.45], "Si": [2.43, 2.5, 2.54, 2.65, 2.65, 2.71]}, "next_atom_beyond_those_A": 3.43, "Voronoi_volume_A3": 12.8}, "top_over_its_two_ends_eV": {"r²SCAN": [2.3, 1.03]}, "top_over_the_lowest_form_eV": {"r²SCAN": 2.3}}, {"hop": 3, "between_forms": ["B", "one that isn't listed"], "atoms_that_move_A": [["Si", 2.44], ["Si", 2.38], ["Si", 1.95], ["Al", 0.9]], "Al_at_the_top": {"height_A": 0.84, "neighbours_A": {"Co": [2.34, 2.36, 2.51], "Si": [2.53, 2.6, 2.62, 2.66, 2.67, 2.72]}, "next_atom_beyond_those_A": 3.23, "Voronoi_volume_A3": 14.8}, "top_over_the_lowest_form_eV": {"r²SCAN": 2.32}}, {"hop": 4, "between_forms": ["B", "D"], "atoms_that_move_A": [["Si", 2.44], ["Si", 2.44], ["Si", 1.94], ["Al", 0.89]], "Al_at_the_top": {"height_A": 1.03, "neighbours_A": {"Co": [2.29, 2.3, 2.51], "Si": [2.42, 2.56, 2.57, 2.66, 2.68, 2.7]}, "next_atom_beyond_those_A": 3.57, "Voronoi_volume_A3": 14.1}, "top_over_its_two_ends_eV": {"r²SCAN": [2.15, 1.49]}, "top_over_the_lowest_form_eV": {"r²SCAN": 2.39}}, {"hop": 5, "between_forms": ["C", "F"], "atoms_that_move_A": [["Al", 2.71]], "Al_at_the_top": {"height_A": 0.55, "neighbours_A": {"Co": [2.19, 2.28], "Si": [2.27]}, "next_atom_beyond_those_A": 2.61, "Voronoi_volume_A3": 15.4}, "top_over_its_two_ends_eV": {"r²SCAN": [2.07, 0.66]}, "top_over_the_lowest_form_eV": {"r²SCAN": 2.7}}], "lowest_route_along_[1-10]": {"hops_in_a_repeat": 15, "repeat_A": {"[1-10]": 7.52, "[33-2]": 0.0}, "highest_hop": 4, "migration_barrier_eV": {"r²SCAN": 2.39, "PBEsol": 2.26, "RPBE": 2.11}}, "lowest_route_along_[33-2]": {"hops_in_a_repeat": 27, "repeat_A": {"[1-10]": 1.88, "[33-2]": 6.23}, "highest_hop": 5, "migration_barrier_eV": {"r²SCAN": 2.7, "PBEsol": 2.65, "RPBE": 2.32}}}], "result": {"in the perfect crystal": {"migration_barrier_eV": {"r²SCAN": 1.78, "PBEsol": 1.73, "RPBE": 1.63}}, "along [1-10]": {"migration_barrier_eV": {"r²SCAN": 2.39, "PBEsol": 2.26, "RPBE": 2.11}}, "along [33-2]": {"migration_barrier_eV": {"r²SCAN": 2.7, "PBEsol": 2.65, "RPBE": 2.32}}, "segregation_energy_eV_negative_if_bound": {"r²SCAN": -2.4, "PBEsol": -2.42, "RPBE": -1.99}, "easiest_top_over_the_lowest_state_in_the_perfect_crystal_eV": {"r²SCAN": -0.01, "PBEsol": -0.16, "RPBE": 0.12}, "easiest_direction_less_the_perfect_crystal_eV": {"r²SCAN": 0.61, "PBEsol": 0.52, "RPBE": 0.48}, "agreement": "The methods agree on the sign. In r²SCAN, PBEsol and RPBE the migration barrier is higher along the boundary. They span 0.13 eV, or 21% of the largest.", "with_the_segregation_energy_counted": {"about": "That difference plus the segregation energy is the change in the activation energy of the flux that this defect carries, while it's dilute and in equilibrium with the perfect crystal. A strongly bound one soon fills its sites, and then gains less. Another defect may carry more.", "easiest_direction_less_the_perfect_crystal_eV": {"r²SCAN": -1.79, "PBEsol": -1.9, "RPBE": -1.5}, "agreement": "The methods agree on the sign. In r²SCAN, PBEsol and RPBE that flux has a lower activation energy along the boundary. They span 0.40 eV, or 21% of the largest."}, "log10_rates": {"about": "The common logarithm of (kT/h) exp(−E/kT), per second, with that migration barrier as E. The prefactor is assumed, and entropies and correlation are left out, so it may be off by a few powers of ten. It's for a defect that is already there.", "at_100_C": {"easiest direction": {"r²SCAN": -19.4, "PBEsol": -17.6, "RPBE": -15.6, "spread": 3.8}, "perfect crystal": {"r²SCAN": -11.2, "PBEsol": -10.5, "RPBE": -9.1, "spread": 2.1}}, "at_400_C": {"easiest direction": {"r²SCAN": -4.7, "PBEsol": -3.8, "RPBE": -2.7, "spread": 2.0}, "perfect crystal": {"r²SCAN": -0.2, "PBEsol": 0.2, "RPBE": 0.9, "spread": 1.1}}}}, "structures": {"of": "Al in place of Si, with one Si vacancy, at the boundary, relaxed in r²SCAN", "cell_A": [[9.3966, 6.233, 0.0], [-5.638, 6.233, 0.0], [0.0, 0.0, 24.167]], "boundary_at_z_A": 12.08, "symbols": "Co Co Co Co Co Co Si Si Si Si Si Si Si Si Si Si Si Si Si Si Si Si Si Si Si Si Co Co Co Co Co Co Co Co Co Co Co Co Co Co Co Co Co Co Co Co Co Co Co Co Co Co Co Co Co Co Co Co Co Co Co Co Co Co Co Co Co Co Co Co Co Co Co Co Co Co Co Co Co Co Si Si Si Si Si Si Si Si Si Si Si Si Si Si Si Si Si Si Si Si Si Si Si Si Si Si Si Si Si Si Si Si Si Si Si Si Si Si Si Si Si Si Si Si Si Si Si Si Si Si Si Si Si Si Si Si Si Si Si Si Si Si Si Si Si Si Si Si Si Si Si Si Si Si Si Si Si Si Si Si Si Si Si Si Si Si Si Si Si Si Si Si Si Si Si Si Si Si Al", "lowest_form_A": [[7.51, 2.23, 22.85], [1.81, 0.6, 24.09], [5.7, 0.65, 24.14], [9.39, 8.46, 22.85], [3.69, 6.83, 24.09], [7.58, 6.89, 24.14], [5.77, 3.02, 0.04], [1.75, 3.0, 0.04], [3.74, 4.72, 1.1], [7.53, 4.78, 1.14], [3.75, 0.21, 1.38], [7.53, 0.15, 1.49], [1.9, 6.19, 22.57], [3.75, 0.09, 22.69], [7.52, 4.69, 23.04], [3.75, 4.53, 23.04], [7.65, 9.26, 0.04], [3.63, 9.23, 0.04], [5.62, 10.95, 1.1], [9.41, 11.02, 1.14], [5.63, 6.44, 1.38], [9.41, 6.39, 1.49], [3.78, 12.42, 22.57], [5.63, 6.33, 22.69], [9.4, 10.92, 23.04], [5.63, 10.76, 23.04], [5.64, 4.11, 2.04], [1.87, 4.05, 2.06], [3.76, 1.2, 3.46], [7.51, 1.21, 3.49], [3.76, 4.62, 5.27], [7.52, 4.63, 5.29], [1.88, 1.73, 6.74], [5.62, 1.74, 6.79], [5.63, 5.16, 8.53], [1.87, 5.16, 8.55], [7.52, 2.31, 10.0], [3.69, 2.29, 10.06], [1.88, 3.99, 10.84], [7.58, 5.62, 12.02], [3.71, 5.63, 12.06], [3.66, 2.15, 14.04], [7.5, 2.2, 14.14], [5.63, 5.02, 15.52], [1.88, 5.04, 15.56], [5.62, 1.62, 17.31], [1.88, 1.61, 17.34], [7.52, 4.5, 18.79], [3.76, 4.48, 18.84], [3.76, 1.06, 20.58], [7.51, 1.07, 20.58], [1.85, 3.91, 22.08], [5.66, 3.96, 22.09], [7.52, 10.34, 2.04], [3.75, 10.28, 2.06], [5.64, 7.44, 3.46], [9.39, 7.44, 3.49], [5.64, 10.86, 5.28], [9.39, 10.86, 5.29], [3.76, 7.97, 6.74], [7.53, 7.98, 6.8], [7.52, 11.4, 8.55], [3.79, 11.4, 8.56], [9.46, 8.56, 10.05], [5.63, 8.46, 10.01], [3.74, 10.18, 10.77], [9.44, 11.91, 12.02], [5.58, 11.65, 12.02], [5.66, 8.33, 14.12], [9.49, 8.44, 14.05], [7.5, 11.27, 15.49], [3.78, 11.27, 15.53], [7.54, 7.86, 17.3], [3.76, 7.85, 17.34], [9.39, 10.73, 18.79], [5.64, 10.72, 18.83], [5.65, 7.29, 20.58], [9.39, 7.3, 20.58], [3.73, 10.14, 22.08], [7.54, 10.2, 22.09], [5.64, 1.8, 2.3], [1.88, 1.76, 2.3], [3.77, 3.49, 3.29], [7.51, 3.49, 3.31], [1.87, 5.18, 4.06], [5.64, 5.19, 4.07], [1.88, 0.64, 4.74], [5.63, 0.65, 4.76], [3.76, 2.31, 5.56], [7.5, 2.32, 5.57], [1.88, 4.04, 6.47], [5.63, 4.05, 6.46], [3.74, 5.72, 7.27], [7.54, 5.72, 7.3], [7.51, 1.18, 7.97], [3.73, 1.18, 8.02], [1.88, 2.83, 8.74], [5.59, 2.88, 8.76], [7.46, 4.63, 9.71], [3.81, 4.59, 9.72], [7.48, 0.04, 10.52], [5.65, 6.13, 10.62], [3.68, -0.04, 10.66], [5.61, 1.69, 10.95], [3.76, 3.31, 12.09], [7.6, 3.24, 12.12], [5.61, 1.53, 13.19], [5.66, 6.03, 13.46], [1.86, 6.1, 13.56], [3.74, 4.46, 14.35], [7.53, 4.51, 14.33], [5.58, 2.75, 15.34], [1.88, 2.75, 15.34], [7.51, 1.06, 16.13], [3.73, 1.06, 16.08], [7.52, 5.6, 16.77], [3.76, 5.59, 16.82], [5.63, 3.93, 17.62], [1.88, 3.92, 17.62], [7.51, 2.19, 18.5], [3.76, 2.19, 18.52], [5.64, 0.51, 19.31], [1.87, 0.51, 19.33], [1.87, 5.05, 20.02], [5.65, 5.05, 20.03], [7.51, 3.39, 20.75], [3.76, 3.35, 20.82], [1.95, 1.62, 21.76], [5.56, 1.65, 21.78], [7.52, 8.03, 2.3], [3.76, 8.0, 2.3], [5.65, 9.72, 3.29], [9.39, 9.72, 3.3], [3.76, 11.42, 4.06], [7.52, 11.42, 4.07], [3.76, 6.87, 4.74], [7.52, 6.88, 4.77], [5.65, 8.54, 5.56], [9.4, 8.55, 5.57], [3.76, 10.29, 6.46], [7.52, 10.28, 6.47], [5.64, 11.96, 7.28], [9.4, 11.96, 7.29], [9.42, 7.41, 8.02], [5.64, 7.4, 7.96], [3.77, 9.07, 8.69], [7.55, 9.11, 8.78], [9.32, 10.87, 9.76], [5.73, 10.8, 9.74], [9.52, 6.29, 10.6], [3.75, 7.78, 10.95], [7.55, 7.88, 10.94], [5.57, 9.36, 12.11], [9.39, 9.57, 12.09], [7.57, 7.73, 13.18], [3.75, 7.71, 13.23], [7.43, 12.32, 13.41], [3.85, 12.36, 13.51], [5.64, 10.67, 14.31], [9.39, 10.74, 14.33], [7.56, 8.99, 15.32], [3.78, 8.99, 15.36], [9.43, 7.3, 16.06], [5.64, 7.27, 16.14], [9.38, 11.84, 16.78], [5.65, 11.82, 16.8], [7.51, 10.16, 17.6], [3.77, 10.16, 17.61], [9.4, 8.42, 18.5], [5.66, 8.42, 18.51], [7.53, 6.75, 19.31], [3.75, 6.74, 19.33], [3.75, 11.29, 20.02], [7.52, 11.29, 20.03], [9.39, 9.62, 20.75], [5.64, 9.59, 20.81], [3.83, 7.86, 21.75], [7.44, 7.88, 21.78], [1.87, 1.62, 12.19]], "top_of_the_easiest_route_A": [[7.51, 2.23, 22.85], [1.81, 0.6, 24.09], [5.7, 0.65, 24.14], [9.39, 8.46, 22.85], [3.69, 6.83, 24.09], [7.58, 6.89, 24.14], [5.77, 3.02, 0.04], [1.75, 3.0, 0.04], [3.74, 4.72, 1.1], [7.53, 4.78, 1.14], [3.75, 0.21, 1.38], [7.53, 0.15, 1.49], [1.9, 6.19, 22.57], [3.75, 0.09, 22.69], [7.52, 4.69, 23.04], [3.75, 4.53, 23.04], [7.65, 9.26, 0.04], [3.63, 9.23, 0.04], [5.62, 10.95, 1.1], [9.41, 11.02, 1.14], [5.63, 6.44, 1.38], [9.41, 6.39, 1.49], [3.78, 12.42, 22.57], [5.63, 6.33, 22.69], [9.4, 10.92, 23.04], [5.63, 10.76, 23.04], [5.64, 4.11, 2.03], [1.87, 4.04, 2.06], [3.77, 1.2, 3.45], [7.52, 1.2, 3.48], [3.76, 4.61, 5.26], [7.51, 4.61, 5.27], [1.89, 1.71, 6.73], [5.64, 1.72, 6.77], [5.63, 5.15, 8.51], [1.9, 5.12, 8.55], [7.58, 2.31, 9.96], [3.68, 2.25, 10.03], [1.91, 3.89, 10.82], [7.6, 5.62, 12.01], [3.74, 5.58, 12.05], [3.72, 2.18, 14.2], [7.44, 2.11, 14.11], [5.64, 5.05, 15.53], [1.89, 5.04, 15.57], [5.65, 1.64, 17.37], [1.86, 1.63, 17.39], [7.52, 4.53, 18.81], [3.76, 4.49, 18.85], [3.76, 1.06, 20.6], [7.52, 1.08, 20.6], [1.85, 3.92, 22.07], [5.66, 3.96, 22.1], [7.52, 10.34, 2.03], [3.75, 10.27, 2.06], [5.65, 7.43, 3.46], [9.4, 7.44, 3.49], [5.64, 10.84, 5.26], [9.4, 10.85, 5.27], [3.76, 7.94, 6.72], [7.53, 7.97, 6.78], [7.53, 11.39, 8.51], [3.76, 11.37, 8.5], [9.45, 8.54, 10.01], [5.63, 8.48, 10.01], [3.75, 10.19, 10.74], [9.58, 11.81, 11.95], [5.44, 11.81, 11.88], [5.66, 8.39, 14.1], [9.51, 8.37, 14.14], [7.46, 11.42, 15.45], [3.72, 11.22, 15.56], [7.52, 7.92, 17.28], [3.76, 7.84, 17.34], [9.37, 10.76, 18.79], [5.64, 10.73, 18.84], [5.65, 7.3, 20.58], [9.38, 7.32, 20.59], [3.73, 10.14, 22.08], [7.54, 10.2, 22.09], [5.64, 1.8, 2.29], [1.88, 1.76, 2.29], [3.77, 3.48, 3.28], [7.5, 3.48, 3.29], [1.88, 5.18, 4.06], [5.64, 5.18, 4.06], [1.89, 0.63, 4.72], [5.63, 0.64, 4.75], [3.77, 2.3, 5.55], [7.51, 2.31, 5.56], [1.89, 4.02, 6.45], [5.64, 4.02, 6.46], [3.75, 5.7, 7.27], [7.52, 5.71, 7.26], [7.52, 1.15, 7.96], [3.76, 1.16, 7.99], [1.89, 2.8, 8.7], [5.62, 2.84, 8.77], [7.44, 4.58, 9.68], [3.85, 4.55, 9.73], [7.52, 0.01, 10.51], [5.66, 6.12, 10.61], [1.88, 1.54, 11.16], [3.72, 3.2, 12.15], [7.61, 3.22, 12.09], [2.5, 0.52, 13.57], [5.67, 6.04, 13.46], [1.92, 6.03, 13.53], [3.76, 4.47, 14.36], [7.49, 4.43, 14.34], [5.63, 2.76, 15.37], [1.87, 2.77, 15.4], [7.51, 1.06, 16.16], [3.75, 1.13, 16.24], [7.5, 5.63, 16.8], [3.77, 5.59, 16.82], [5.64, 3.95, 17.63], [1.88, 3.94, 17.65], [7.53, 2.21, 18.52], [3.76, 2.2, 18.56], [5.64, 0.53, 19.34], [1.86, 0.51, 19.36], [1.86, 5.06, 20.03], [5.64, 5.07, 20.04], [7.51, 3.4, 20.76], [3.76, 3.36, 20.83], [1.95, 1.63, 21.77], [5.56, 1.65, 21.78], [7.52, 8.03, 2.29], [3.76, 8.0, 2.29], [5.65, 9.71, 3.28], [9.39, 9.71, 3.3], [3.76, 11.41, 4.06], [7.53, 11.42, 4.06], [3.77, 6.86, 4.72], [7.52, 6.87, 4.75], [5.65, 8.53, 5.55], [9.4, 8.54, 5.56], [3.76, 10.26, 6.42], [7.52, 10.27, 6.45], [5.64, 11.94, 7.26], [9.42, 11.94, 7.28], [9.42, 7.39, 7.97], [5.64, 7.39, 7.96], [3.78, 9.05, 8.66], [7.53, 9.1, 8.75], [9.34, 10.83, 9.72], [5.72, 10.81, 9.68], [9.38, 6.28, 10.46], [7.51, 12.34, 10.66], [3.77, 7.76, 10.94], [7.54, 7.92, 10.96], [5.51, 9.44, 12.09], [9.47, 9.47, 12.13], [7.59, 7.75, 13.19], [3.74, 7.7, 13.21], [9.23, 13.6, 13.4], [3.75, 12.33, 13.57], [5.61, 10.67, 14.37], [9.38, 10.74, 14.3], [7.56, 9.08, 15.3], [3.74, 8.96, 15.36], [9.41, 7.27, 16.14], [5.64, 7.3, 16.12], [9.38, 11.86, 16.78], [5.6, 11.85, 16.83], [7.5, 10.22, 17.58], [3.75, 10.15, 17.64], [9.38, 8.45, 18.52], [5.64, 8.43, 18.51], [7.52, 6.77, 19.3], [3.75, 6.75, 19.34], [3.75, 11.3, 20.04], [7.52, 11.3, 20.04], [9.38, 9.64, 20.75], [5.64, 9.59, 20.81], [3.83, 7.86, 21.76], [7.43, 7.88, 21.79], [5.65, 1.69, 11.05]]}, "notes_on_the_results": {"doubts": ["For Al in place of Si, with one Si vacancy, at the boundary: its highest hop along [1-10] moves 4 atoms at once, by 7.7 Å in all, in a cell only 8.4 Å wide, so its barrier may depend on that width.", "For Al in place of Si, with one Si vacancy, in the perfect crystal: the final single point at its highest point in any direction is magnetic, which lowers it by 0.07 eV in r²SCAN, and it wasn't relaxed in that state."]}, "run_times": ["search for forms and paths on the learned potential PET-MAD, 4 runs (95 to 179 atoms): 27 to 10,516 s each on 16 vCPUs (AMD EPYC, AMD EPYC 9755).", "r²SCAN relaxations of forms, paths and saddles in the DFT code, 32 runs (95 to 179 atoms): 10 to 200 s each on one H100.", "force constants on the learned potential PET-MAD, from which DFT's optimiser starts, 26 runs (95 to 179 atoms): 38 to 533 s each on 8 vCPUs (AMD EPYC, AMD EPYC 9755, Intel Xeon).", "search for forms and paths on the learned potential PET-MAD, 21 runs (95 to 179 atoms): 1 to 743 s each on 8 vCPUs (AMD EPYC, AMD EPYC 9755, Intel Xeon).", "r²SCAN single point, with a search for lower electronic states, in the DFT code, 14 runs (95 to 180 atoms): 35 to 93 s each on one H100.", "PBEsol stresses of the perfect crystal, for its lattice, in the DFT code (3 atoms): 6 s on 16 vCPUs (AMD EPYC).", "PBEsol single point, with a search for lower electronic states, in the DFT code, 4 runs (179 to 180 atoms): 23 to 30 s each on one H100.", "RPBE stresses of the perfect crystal, for its lattice, in the DFT code (3 atoms): 6 s on 16 vCPUs (AMD EPYC).", "RPBE single point, with a search for lower electronic states, in the DFT code, 3 runs (179 atoms): 24 to 47 s each on one H100.", "RPBE single point, with a search for lower electronic states, in the DFT code (180 atoms): 26 s on one H200.", "r²SCAN relaxations of forms, paths and saddles in the DFT code, 5 runs (95 atoms): 227 to 1,019 s each on 8 vCPUs (AMD EPYC, AMD EPYC 9755, Intel Xeon Platinum 8259CL).", "r²SCAN single point, with a search for lower electronic states, in the DFT code, 5 runs (95 to 96 atoms): 340 to 644 s each on 8 vCPUs (AMD EPYC, AMD EPYC 9755).", "r²SCAN single point, with a search for lower electronic states, in the DFT code, in which at least one calculation stopped for want of memory, 2 runs (95 atoms): 869 to 1,014 s each on 8 vCPUs (AMD EPYC 9755).", "PBEsol single point, with a search for lower electronic states, in the DFT code, 4 runs (95 to 96 atoms): 149 to 266 s each on 8 vCPUs (AMD EPYC, AMD EPYC 9755).", "RPBE single point, with a search for lower electronic states, in the DFT code, 4 runs (95 to 96 atoms): 137 to 357 s each on 8 vCPUs (AMD EPYC, AMD EPYC 9755)."]}